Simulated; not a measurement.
{"subject": "Diffusion of S in place of Ni, with one Ni vacancy, along the Σ7 (321)[-111] symmetric tilt boundary of NiAl (CsCl type)", "series": ["Vacancies, alone or with a guest, diffusing along the Σ7 (321)[-111] symmetric tilt boundary of NiAl (CsCl type), in which the moving element changes", "Diffusion of S in place of Ni, with one Ni vacancy, along grain boundaries of NiAl (CsCl type), in which the boundary changes"], "method": "Plane-wave PAW r²SCAN, at a cutoff of 480 eV, with no spin–orbit coupling, zero-point energy, tunnelling or entropy. The periodic cell has 204 sites and one defect, 9.1 Å from its images. Its size is fixed, as are the atoms at its second boundary, 13.2 Å away. The perfect crystal's cell has 128 sites, and meshes that are about as dense. A learned potential proposed the defect's forms and the hops between them, some of several atoms at once, within about 4.5 Å of the boundary. An optimiser of ours then relaxed on r²SCAN's forces the forms that might be lowest, and the forms and saddles of the lowest routes, aiming at 0.03 eV/Å, on 4 k-points and with a Gaussian smearing of 0.25 eV. Those runs had no spin. It passed by those of the host's hops that the potential, corrected by the case's DFT results, put about 0.3 eV or more under their route's top. Hops in which atoms pass from site to site in a ring round the cell, or that take an antisite about half its width from the rest of the defect, were left out. Each relaxed hop was traced from end to end, in steps that move no atom by more than about 1 Å, so a short one may have no points but its ends and its top. No frequencies were calculated. Each energy is a single point on 24 k-points, with a search for lower electronic states, extrapolated from a smearing of 0.15 eV. There the program solves a few k-points and interpolates to the rest, and the search's trials take a coarser mesh. The other methods are such single points on r²SCAN's deciding structures, on 24 k-points, scaled to their own volume of NiAl: PBEsol (360 eV, lengths × 0.9993) and RPBE (360 eV, lengths × 1.0186). Lengths, charges and moments are r²SCAN's. A route is a chain of hops that carries S on without end, at least partly along the named direction, and its migration barrier is its highest point over that defect's lowest form. A guest and its vacancy or extra atom travel together, within about half the cell's width, so routes on which they part are left out. Of the host's atoms only Ni was sent from site to site, so forms and routes with antisites weren't sought, though any that turned up count. They could raise or lower the barrier. Each migration barrier counts from the lowest state in its own cell, so where the boundary binds the mover it can have a higher one than the crystal and still carry more.", "known_errors": "In random cases without a gap, a second search, twice as hard and on another potential, changed the easiest direction's value by 0.03 eV on average (2% of the mean value), and by over 0.1 eV in 4 of 32, and the other direction's by 0.02 eV on average (1% of the mean value), and by over 0.1 eV in 3 of 32. In tests, mostly of metals' grain boundaries, a new search in a cell of about twice the area changed the easiest direction's value by 0.15 eV on average (8% of the mean value), and by over 0.1 eV in 7 of 12, and the other direction's by 0.13 eV on average (6% of the mean value), and by over 0.1 eV in 3 of 11. One ordered boundary or interface at 0 K isn't a real one, which is more disordered and has many routes. ", "lab_check": "Too few measurements could be compared to pass or fail our migration barriers in conducting compounds. The mean error of r²SCAN was 1.56 eV for 3 loosely measured activation energies of guests in films of TiN (205% of their size, with all of ours too high). Such measurements disagree widely, and a film may have open gaps between its grains.", "clean_boundary": {"method": "r²SCAN", "crystal": "CsCl type", "sigma": 7, "disorientation_deg": 38.21, "energy_J_m2": 1.101, "excess_volume_A": 0.23, "work_of_separation_J_m2": 3.0, "roomiest_hole_radius_A": 1.91, "roomiest_hole_radius_in_the_bulk_A": 1.6, "repeat_in_coincidence_cells": 1, "found_by": "A search of 787 trials on interatomic potentials, ranked by the learned PET-MAD, varied the grains' slide, the boundary's number of atoms and its repeat, at the crystal's composition. r²SCAN relaxed the lowest candidates, and this is the lowest of those that ended soundly, or the simplest that ties with it."}, "doubts": ["Some of these results are doubtful; see the notes after them."], "in_the_perfect_crystal": [{"defect": "S in place of Ni, with one Ni vacancy", "searched": {"PET-MAD": {"starts": 20, "forms": 8, "paths": 120}, "r²SCAN": {"forms": 2, "paths": 4, "further_tops_looked_at": 3}}, "forms": [{"form": "A", "S": {"neighbours_A": {"Al": [2.38, 2.38, 2.38, 2.38]}, "next_atom_beyond_those_A": 2.77, "Voronoi_volume_A3": 13.5, "from_the_nearest_Ni_site_A": 0.43, "Bader_charge_e": -1.9}, "emptiest_Ni_site_before_it_was_emptied": {"neighbours_A": {"Al": [2.48, 2.48, 2.48, 2.48, 2.48, 2.48, 2.48, 2.48], "Ni": [2.86, 2.86, 2.86, 2.86, 2.86, 2.86]}, "next_atom_beyond_those_A": 4.05, "Voronoi_volume_A3": 11.7}, "nearest_atom_to_that_site_now_A": 2.42, "S_to_that_A": 2.44, "over_the_lowest_form_eV": {"r²SCAN": 0.0}}, {"form": "B", "S": {"neighbours_A": {"Al": [2.42, 2.44, 2.54, 2.54, 2.56, 2.57, 2.71, 2.74], "Ni": [2.79, 2.8, 2.92, 2.97, 3.1, 3.11]}, "next_atom_beyond_those_A": 3.83, "Voronoi_volume_A3": 12.8, "from_the_nearest_Ni_site_A": 0.22, "Bader_charge_e": -1.77}, "emptiest_Ni_site_before_it_was_emptied": {"neighbours_A": {"Al": [2.48, 2.48, 2.48, 2.48, 2.48, 2.48, 2.48, 2.48], "Ni": [2.86, 2.86, 2.86, 2.86, 2.86, 2.86]}, "next_atom_beyond_those_A": 4.05, "Voronoi_volume_A3": 11.7}, "nearest_atom_to_that_site_now_A": 2.36, "S_to_that_A": 4.27, "over_the_lowest_form_eV": {"r²SCAN": 0.31}}], "main_hops": [{"hop": 1, "between_forms": ["A", "A"], "atoms_that_move_A": [["S", 2.01]], "S_at_the_top": {"neighbours_A": {"Al": [2.23, 2.23, 2.23, 2.24]}, "next_atom_beyond_those_A": 3.3, "Voronoi_volume_A3": 15.5, "Bader_charge_e": -1.84}, "top_over_its_two_ends_eV": {"r²SCAN": [0.7, 0.7]}, "top_over_the_lowest_form_eV": {"r²SCAN": 0.7}}, {"hop": 2, "between_forms": ["B", "A"], "atoms_that_move_A": [["Ni", 2.94]], "Ni_at_the_top": {"neighbours_A": {"S": [2.22], "Al": [2.23, 2.26, 2.31, 2.35]}, "next_atom_beyond_those_A": 2.95, "Voronoi_volume_A3": 14.7}, "top_over_its_two_ends_eV": {"r²SCAN": [2.37, 2.67]}, "top_over_the_lowest_form_eV": {"r²SCAN": 2.67}}], "lowest_route_in_any_direction": {"hops_in_a_repeat": 7, "repeat_A": 2.86, "highest_hop": 2, "migration_barrier_eV": {"r²SCAN": 2.67, "PBEsol": 2.5, "RPBE": 2.31}}}], "at_the_boundary": [{"defect": "S in place of Ni, with one Ni vacancy", "searched": {"PET-MAD": {"starts": 292, "forms": 384, "paths": 894}, "r²SCAN": {"forms": 42, "paths": 30, "further_tops_looked_at": 22}}, "forms": [{"form": "A", "S": {"height_A": 0.01, "neighbours_A": {"Ni": [2.27], "Al": [2.38, 2.39, 2.41, 2.41, 2.58]}, "next_atom_beyond_those_A": 3.13, "Voronoi_volume_A3": 15.6, "from_the_nearest_Ni_site_A": 1.45, "Bader_charge_e": -1.8}, "emptiest_Ni_site_before_it_was_emptied": {"height_A": 1.37, "neighbours_A": {"Al": [2.38, 2.39, 2.44, 2.59, 2.61, 2.61, 2.86], "Ni": [2.66, 2.71, 2.83]}, "next_atom_beyond_those_A": 3.1, "Voronoi_volume_A3": 13.3}, "nearest_atom_to_that_site_now_A": 1.82, "S_to_that_A": 1.82, "over_the_lowest_form_eV": {"r²SCAN": 0.0}}, {"form": "B", "S": {"height_A": 0.02, "neighbours_A": {"Ni": [2.27], "Al": [2.39, 2.4, 2.4, 2.41, 2.58]}, "next_atom_beyond_those_A": 3.13, "Voronoi_volume_A3": 15.5, "from_the_nearest_Ni_site_A": 1.44, "Bader_charge_e": -1.8}, "emptiest_Ni_site_before_it_was_emptied": {"height_A": 1.37, "neighbours_A": {"Al": [2.38, 2.39, 2.44, 2.59, 2.61, 2.61, 2.86], "Ni": [2.66, 2.71, 2.83]}, "next_atom_beyond_those_A": 3.1, "Voronoi_volume_A3": 13.3}, "nearest_atom_to_that_site_now_A": 1.83, "S_to_that_A": 1.83, "over_the_lowest_form_eV": {"r²SCAN": 0.01}}, {"form": "C", "S": {"height_A": 0.86, "neighbours_A": {"Al": [2.34, 2.42, 2.51, 2.62], "Ni": [2.35, 2.36]}, "next_atom_beyond_those_A": 3.11, "Voronoi_volume_A3": 15.4, "from_the_nearest_Ni_site_A": 0.68}, "emptiest_Ni_site_before_it_was_emptied": {"height_A": 0.45, "neighbours_A": {"Al": [2.4, 2.43, 2.45, 2.47, 2.53, 2.54, 2.56], "Ni": [2.56, 2.71, 2.82, 2.87, 2.9, 2.94]}, "next_atom_beyond_those_A": 3.53, "Voronoi_volume_A3": 12.1}, "nearest_atom_to_that_site_now_A": 2.24, "S_to_that_A": 2.54, "over_the_lowest_form_eV": {"r²SCAN": 0.13}}, {"form": "D", "S": {"height_A": 0.01, "neighbours_A": {"Ni": [2.22, 2.35, 2.37], "Al": [2.29, 2.43, 2.55]}, "next_atom_beyond_those_A": 3.0, "Voronoi_volume_A3": 13.4, "from_the_nearest_Ni_site_A": 0.91}, "emptiest_Ni_site_before_it_was_emptied": {"height_A": 1.19, "neighbours_A": {"Al": [2.47, 2.48, 2.49, 2.51, 2.51, 2.53, 2.54, 3.14], "Ni": [2.75, 2.89, 2.9, 2.93, 2.94, 3.11]}, "next_atom_beyond_those_A": 3.75, "Voronoi_volume_A3": 13.0}, "nearest_atom_to_that_site_now_A": 2.1, "S_to_that_A": 3.84, "over_the_lowest_form_eV": {"r²SCAN": 1.03}}, {"form": "E", "S": {"height_A": 1.0, "neighbours_A": {"Ni": [2.17, 2.25]}, "next_atom_beyond_those_A": 2.55, "Voronoi_volume_A3": 15.3, "from_the_nearest_Ni_site_A": 0.77}, "antisites": ["Al on Ni, 2.4 Å from the empty site"], "atoms_between_sites": ["S"], "element_of_the_empty_site": "Al", "emptiest_Ni_site_before_it_was_emptied": {"height_A": 0.45, "neighbours_A": {"Al": [2.4, 2.43, 2.45, 2.47, 2.53, 2.54, 2.56], "Ni": [2.56, 2.71, 2.82, 2.87, 2.9, 2.94]}, "next_atom_beyond_those_A": 3.53, "Voronoi_volume_A3": 12.1}, "nearest_atom_to_that_site_now_A": 0.27, "S_to_that_A": 3.9, "host_atoms_well_off_their_sites": 1, "over_the_lowest_form_eV": {"r²SCAN": 1.12}}, {"form": "F", "S": {"height_A": 1.41, "neighbours_A": {"Ni": [2.17, 2.24, 2.28, 2.28]}, "next_atom_beyond_those_A": 2.6, "Voronoi_volume_A3": 14.1, "from_the_nearest_Ni_site_A": 2.09}, "antisites": ["Al on Ni, 2.9 Å from the empty site", "S on Al, 2.3 Å from the empty site"], "atoms_between_sites": ["Ni"], "element_of_the_empty_site": "Ni", "emptiest_Ni_site_before_it_was_emptied": {"height_A": 0.45, "neighbours_A": {"Al": [2.4, 2.43, 2.45, 2.47, 2.53, 2.54, 2.56], "Ni": [2.56, 2.71, 2.82, 2.87, 2.9, 2.94]}, "next_atom_beyond_those_A": 3.53, "Voronoi_volume_A3": 12.1}, "nearest_atom_to_that_site_now_A": 0.25, "S_to_that_A": 2.55, "host_atoms_well_off_their_sites": 2, "over_the_lowest_form_eV": {"r²SCAN": 1.54}}], "main_hops": [{"hop": 1, "between_forms": ["one that isn't listed", "one that isn't listed"], "atoms_that_move_A": [["Ni", 2.31], ["S", 1.74]], "S_at_the_top": {"height_A": 0.81, "neighbours_A": {"Ni": [2.23, 2.27, 2.36], "Al": [2.39, 2.48, 2.61, 2.62]}, "next_atom_beyond_those_A": 2.95, "Voronoi_volume_A3": 13.7}, "top_over_the_lowest_form_eV": {"r²SCAN": 1.85}}, {"hop": 2, "between_forms": ["A", "one that isn't listed"], "atoms_that_move_A": [["Ni", 3.15]], "Ni_at_the_top": {"height_A": 0.65, "neighbours_A": {"S": [2.21], "Al": [2.26, 2.27]}, "next_atom_beyond_those_A": 2.51, "Voronoi_volume_A3": 15.0, "Bader_charge_e": -1.09}, "top_over_the_lowest_form_eV": {"r²SCAN": 1.87}}, {"hop": 3, "between_forms": ["D", "C"], "atoms_that_move_A": [["Ni", 3.1], ["S", 2.23], ["Ni", 0.83]], "S_at_the_top": {"height_A": 0.54, "neighbours_A": {"Ni": [2.16], "Al": [2.31, 2.32, 2.41, 2.66]}, "next_atom_beyond_those_A": 2.94, "Voronoi_volume_A3": 14.5}, "top_over_its_two_ends_eV": {"r²SCAN": [0.87, 1.78]}, "top_over_the_lowest_form_eV": {"r²SCAN": 1.91}}, {"hop": 4, "between_forms": ["one that isn't listed", "one that isn't listed"], "atoms_that_move_A": [["Ni", 3.04]], "Ni_at_the_top": {"height_A": 0.37, "neighbours_A": {"Al": [2.26, 2.29, 2.32, 2.42], "Ni": [2.3]}, "next_atom_beyond_those_A": 2.72, "Voronoi_volume_A3": 14.3, "Bader_charge_e": -1.69}, "top_over_the_lowest_form_eV": {"r²SCAN": 1.96}}, {"hop": 5, "between_forms": ["F", "E"], "atoms_that_move_A": [["Ni", 3.36], ["S", 1.57]], "S_at_the_top": {"height_A": 1.68, "neighbours_A": {"Ni": [2.14, 2.22, 2.23, 2.24], "Al": [2.45, 2.56]}, "next_atom_beyond_those_A": 2.86, "Voronoi_volume_A3": 12.4}, "top_over_its_two_ends_eV": {"r²SCAN": [0.49, 0.91]}, "top_over_the_lowest_form_eV": {"r²SCAN": 2.03}}], "lowest_route_along_[-111]": {"hops_in_a_repeat": 20, "repeat_A": {"[-111]": 4.96, "[1-45]": 0.0}, "highest_hop": 3, "migration_barrier_eV": {"r²SCAN": 1.91, "PBEsol": 1.8, "RPBE": 1.61}}, "lowest_route_along_[1-45]": {"hops_in_a_repeat": 18, "repeat_A": {"[-111]": 1.65, "[1-45]": 6.19}, "highest_hop": 5, "migration_barrier_eV": {"r²SCAN": 2.03, "PBEsol": 1.8, "RPBE": 1.83}}}], "result": {"in the perfect crystal": {"migration_barrier_eV": {"r²SCAN": 2.67, "PBEsol": 2.5, "RPBE": 2.31}}, "along [-111]": {"migration_barrier_eV": {"r²SCAN": 1.91, "PBEsol": 1.8, "RPBE": 1.61}}, "along [1-45]": {"migration_barrier_eV": {"r²SCAN": 2.03, "PBEsol": 1.8, "RPBE": 1.83}}, "segregation_energy_eV_negative_if_bound": {"r²SCAN": -1.72, "PBEsol": -1.47, "RPBE": -1.38}, "easiest_top_over_the_lowest_state_in_the_perfect_crystal_eV": {"r²SCAN": 0.19, "PBEsol": 0.33, "RPBE": 0.22}, "easiest_direction_less_the_perfect_crystal_eV": {"r²SCAN": -0.77, "PBEsol": -0.7, "RPBE": -0.7}, "agreement": "The methods agree on the sign. In r²SCAN, PBEsol and RPBE the migration barrier is lower along the boundary. They span 0.07 eV, or 9% of the largest.", "with_the_segregation_energy_counted": {"about": "That difference plus the segregation energy is the change in the activation energy of the flux that this defect carries, while it's dilute and in equilibrium with the perfect crystal. A strongly bound one soon fills its sites, and then gains less. Another defect may carry more.", "easiest_direction_less_the_perfect_crystal_eV": {"r²SCAN": -2.49, "PBEsol": -2.17, "RPBE": -2.09}, "agreement": "The methods agree on the sign. In r²SCAN, PBEsol and RPBE that flux has a lower activation energy along the boundary. They span 0.40 eV, or 16% of the largest."}, "log10_rates": {"about": "The common logarithm of (kT/h) exp(−E/kT), per second, with that migration barrier as E. The prefactor is assumed, and entropies and correlation are left out, so it may be off by a few powers of ten. It's for a defect that is already there.", "at_100_C": {"easiest direction": {"r²SCAN": -12.9, "PBEsol": -11.4, "RPBE": -8.9, "spread": 4.0}, "perfect crystal": {"r²SCAN": -23.2, "PBEsol": -20.9, "RPBE": -18.3, "spread": 4.9}}, "at_400_C": {"easiest direction": {"r²SCAN": -1.2, "PBEsol": -0.3, "RPBE": 1.1, "spread": 2.3}, "perfect crystal": {"r²SCAN": -6.8, "PBEsol": -5.6, "RPBE": -4.1, "spread": 2.7}}}}, "structures": {"of": "S in place of Ni, with one Ni vacancy, at the boundary, relaxed in r²SCAN", "cell_A": [[8.267, -6.1864, 0.0], [6.6136, 6.1864, 0.0], [0.0, 0.0, 26.4882]], "boundary_at_z_A": 13.24, "symbols": "Al Al Al Al Al Al Al Al Al Al Al Al Al Al Al Ni Ni Ni Ni Ni Ni Ni Ni Ni Ni Ni Ni Ni Ni Ni Al Al Al Al Al Al Al Al Al Al Al Al Al Al Al Al Al Al Al Al Al Al Al Al Al Al Al Al Al Al Al Al Al Al Al Al Al Al Al Al Al Al Al Al Al Al Al Al Al Al Al Al Al Al Al Al Al Al Al Al Al Al Al Al Al Al Al Al Al Al Al Al Al Al Al Al Al Al Al Al Al Al Al Al Al Al Al Ni Ni Ni Ni Ni Ni Ni Ni Ni Ni Ni Ni Ni Ni Ni Ni Ni Ni Ni Ni Ni Ni Ni Ni Ni Ni Ni Ni Ni Ni Ni Ni Ni Ni Ni Ni Ni Ni Ni Ni Ni Ni Ni Ni Ni Ni Ni Ni Ni Ni Ni Ni Ni Ni Ni Ni Ni Ni Ni Ni Ni Ni Ni Ni Ni Ni Ni Ni Ni Ni Ni Ni Ni Ni Ni Ni Ni Ni Ni Ni Ni Ni Ni Ni Ni S", "lowest_form_A": [[4.07, 5.17, 0.62], [4.09, 1.24, 1.09], [2.44, 1.02, 24.66], [2.53, 4.99, 24.97], [0.86, 2.94, 26.01], [9.03, 5.17, 0.62], [9.05, 1.24, 1.09], [7.4, 1.02, 24.66], [7.49, 4.99, 24.97], [5.82, 2.94, 26.01], [13.99, 5.17, 0.62], [14.01, 1.24, 1.09], [12.36, 1.02, 24.66], [12.45, 4.99, 24.97], [10.78, 2.94, 26.01], [1.58, 5.12, 0.62], [1.61, 1.28, 1.19], [5.0, 4.94, 24.97], [4.84, 0.95, 25.12], [3.29, 2.98, 26.04], [6.54, 5.12, 0.62], [6.57, 1.28, 1.19], [9.96, 4.94, 24.97], [9.8, 0.95, 25.12], [8.25, 2.98, 26.04], [11.5, 5.12, 0.62], [11.53, 1.28, 1.19], [14.92, 4.94, 24.97], [14.76, 0.95, 25.12], [13.21, 2.98, 26.04], [5.65, 3.44, 2.13], [2.42, 5.68, 2.79], [2.37, 1.67, 3.56], [4.04, 3.89, 4.32], [5.71, 6.09, 5.09], [0.74, 2.1, 5.84], [2.42, 4.33, 6.63], [2.38, 0.34, 7.34], [4.06, 2.55, 8.14], [5.75, 4.79, 8.98], [0.71, 0.71, 9.62], [2.44, 3.1, 10.45], [4.08, 5.17, 11.45], [4.1, 1.18, 11.73], [5.76, 3.24, 12.75], [2.55, 1.0, 13.87], [2.61, 4.92, 14.48], [0.96, 2.75, 15.41], [4.19, 0.51, 16.07], [4.26, 4.53, 16.81], [2.58, 2.29, 17.59], [0.91, 0.09, 18.35], [5.88, 4.09, 19.12], [4.2, 1.86, 19.9], [4.25, 5.84, 20.6], [2.57, 3.64, 21.4], [0.86, 1.4, 22.22], [5.91, 5.46, 22.88], [4.17, 3.06, 23.73], [10.61, 3.44, 2.13], [7.38, 5.68, 2.79], [7.33, 1.67, 3.55], [9.0, 3.89, 4.3], [10.67, 6.1, 5.08], [5.7, 2.11, 5.86], [7.37, 4.32, 6.63], [7.34, 0.36, 7.33], [9.01, 2.55, 8.13], [10.7, 4.78, 8.93], [5.66, 0.73, 9.62], [7.4, 3.13, 10.49], [9.17, 5.16, 11.42], [9.09, 1.16, 11.7], [10.73, 3.24, 12.77], [7.46, 1.12, 13.92], [7.5, 4.95, 14.34], [5.89, 2.78, 15.4], [9.17, 0.55, 16.13], [9.22, 4.53, 16.82], [7.54, 2.32, 17.61], [5.87, 0.1, 18.37], [10.85, 4.1, 19.13], [9.16, 1.86, 19.9], [9.21, 5.85, 20.61], [7.52, 3.64, 21.41], [5.83, 1.4, 22.23], [10.87, 5.47, 22.89], [9.13, 3.06, 23.74], [15.57, 3.44, 2.13], [12.34, 5.68, 2.79], [12.29, 1.67, 3.54], [13.96, 3.9, 4.31], [15.63, 6.1, 5.08], [10.66, 2.11, 5.84], [12.33, 4.33, 6.59], [12.3, 0.35, 7.34], [13.97, 2.54, 8.1], [15.67, 4.77, 8.93], [10.64, 0.73, 9.59], [12.34, 3.14, 10.45], [13.98, 5.15, 11.21], [14.0, 1.16, 11.72], [15.69, 3.2, 12.68], [12.46, 1.04, 13.85], [12.49, 4.91, 14.4], [10.89, 2.78, 15.43], [14.12, 0.5, 16.04], [14.19, 4.54, 16.78], [12.5, 2.3, 17.59], [10.84, 0.1, 18.36], [15.8, 4.09, 19.12], [14.12, 1.86, 19.89], [14.17, 5.84, 20.61], [12.49, 3.64, 21.4], [10.79, 1.4, 22.23], [15.84, 5.46, 22.88], [14.09, 3.06, 23.73], [3.12, 3.4, 2.07], [4.92, 5.71, 2.77], [4.84, 1.67, 3.52], [1.57, 3.88, 4.36], [3.23, 6.1, 5.06], [3.22, 2.12, 5.86], [4.9, 4.31, 6.62], [4.84, 0.34, 7.39], [1.57, 2.57, 8.16], [3.31, 4.75, 8.91], [3.14, 0.77, 9.59], [4.91, 3.04, 10.43], [1.64, 1.23, 11.71], [3.31, 3.19, 12.81], [5.06, 1.04, 13.9], [5.02, 4.92, 14.38], [3.46, 2.77, 15.33], [1.7, 0.48, 16.03], [1.8, 4.53, 16.81], [5.04, 2.3, 17.62], [3.39, 0.1, 18.34], [3.4, 4.07, 19.1], [1.71, 1.88, 19.87], [1.78, 5.86, 20.66], [5.04, 3.6, 21.44], [3.3, 1.44, 22.17], [3.49, 5.41, 22.85], [1.69, 3.16, 23.66], [8.08, 3.4, 2.06], [9.88, 5.71, 2.77], [9.8, 1.67, 3.52], [6.53, 3.88, 4.36], [8.19, 6.09, 5.07], [8.19, 2.12, 5.84], [9.86, 4.3, 6.59], [9.8, 0.34, 7.37], [6.55, 2.58, 8.21], [8.27, 4.74, 8.91], [8.1, 0.76, 9.6], [9.88, 3.02, 10.4], [6.59, 1.26, 11.72], [6.77, 5.23, 11.92], [8.3, 3.18, 12.79], [10.04, 1.18, 13.9], [9.98, 4.9, 14.46], [8.44, 2.78, 15.36], [6.65, 0.54, 16.09], [6.76, 4.53, 16.78], [10.01, 2.33, 17.66], [8.34, 0.09, 18.34], [8.37, 4.08, 19.13], [6.67, 1.88, 19.88], [6.74, 5.85, 20.65], [10.01, 3.6, 21.45], [8.27, 1.43, 22.17], [8.45, 5.41, 22.85], [6.65, 3.16, 23.66], [13.04, 3.4, 2.06], [14.84, 5.72, 2.77], [14.76, 1.67, 3.52], [11.49, 3.88, 4.34], [13.15, 6.11, 5.06], [13.14, 2.11, 5.83], [14.82, 4.31, 6.6], [14.76, 0.33, 7.39], [11.49, 2.59, 8.16], [13.22, 4.74, 8.82], [13.06, 0.81, 9.58], [14.82, 2.98, 10.38], [11.55, 1.29, 11.68], [11.74, 5.25, 12.06], [13.24, 3.17, 12.74], [14.95, 1.12, 13.86], [13.4, 2.76, 15.36], [11.63, 0.51, 16.03], [11.74, 4.54, 16.79], [14.96, 2.31, 17.62], [13.32, 0.1, 18.32], [13.32, 4.08, 19.11], [11.63, 1.88, 19.88], [11.7, 5.86, 20.66], [14.97, 3.6, 21.45], [13.23, 1.43, 22.16], [13.41, 5.41, 22.85], [11.61, 3.16, 23.66], [0.63, 5.51, 13.26]], "top_of_the_easiest_route_A": [[4.07, 5.17, 0.62], [4.09, 1.24, 1.09], [2.44, 1.02, 24.66], [2.53, 4.99, 24.97], [0.86, 2.94, 26.01], [9.03, 5.17, 0.62], [9.05, 1.24, 1.09], [7.4, 1.02, 24.66], [7.49, 4.99, 24.97], [5.82, 2.94, 26.01], [13.99, 5.17, 0.62], [14.01, 1.24, 1.09], [12.36, 1.02, 24.66], [12.45, 4.99, 24.97], [10.78, 2.94, 26.01], [1.58, 5.12, 0.62], [1.61, 1.28, 1.19], [5.0, 4.94, 24.97], [4.84, 0.95, 25.12], [3.29, 2.98, 26.04], [6.54, 5.12, 0.62], [6.57, 1.28, 1.19], [9.96, 4.94, 24.97], [9.8, 0.95, 25.12], [8.25, 2.98, 26.04], [11.5, 5.12, 0.62], [11.53, 1.28, 1.19], [14.92, 4.94, 24.97], [14.76, 0.95, 25.12], [13.21, 2.98, 26.04], [5.65, 3.43, 2.13], [2.42, 5.67, 2.79], [2.37, 1.65, 3.54], [4.03, 3.88, 4.31], [5.7, 6.07, 5.06], [0.72, 2.08, 5.8], [2.41, 4.31, 6.59], [2.37, 0.3, 7.34], [4.05, 2.5, 8.1], [5.75, 4.75, 8.88], [0.68, 0.7, 9.55], [2.39, 2.96, 10.34], [4.1, 5.19, 11.1], [4.05, 1.23, 11.76], [5.72, 3.31, 12.74], [2.56, 1.06, 13.87], [2.55, 5.14, 14.74], [0.96, 2.85, 15.42], [4.21, 0.55, 16.04], [4.28, 4.56, 16.87], [2.59, 2.32, 17.62], [0.93, 0.13, 18.36], [5.89, 4.12, 19.12], [4.21, 1.88, 19.9], [4.25, 5.87, 20.62], [2.57, 3.66, 21.42], [0.87, 1.42, 22.23], [5.92, 5.48, 22.89], [4.18, 3.07, 23.73], [10.6, 3.43, 2.13], [7.38, 5.67, 2.79], [7.33, 1.66, 3.55], [8.99, 3.87, 4.31], [10.67, 6.08, 5.08], [5.69, 2.08, 5.83], [7.37, 4.31, 6.63], [7.33, 0.31, 7.32], [9.01, 2.53, 8.13], [10.7, 4.76, 8.95], [5.67, 0.68, 9.65], [7.41, 2.98, 10.41], [9.13, 5.12, 11.42], [9.03, 1.21, 11.72], [10.69, 3.26, 12.77], [7.6, 0.93, 13.88], [7.48, 5.02, 14.28], [5.91, 2.8, 15.35], [9.17, 0.6, 16.12], [9.22, 4.57, 16.81], [7.54, 2.35, 17.58], [5.89, 0.13, 18.37], [10.85, 4.13, 19.14], [9.16, 1.9, 19.91], [9.21, 5.87, 20.6], [7.53, 3.66, 21.4], [5.83, 1.42, 22.22], [10.88, 5.49, 22.9], [9.13, 3.07, 23.74], [15.56, 3.43, 2.12], [12.34, 5.67, 2.79], [12.28, 1.66, 3.53], [13.95, 3.88, 4.29], [15.62, 6.09, 5.07], [10.65, 2.09, 5.84], [12.33, 4.3, 6.61], [12.29, 0.33, 7.33], [13.95, 2.53, 8.08], [15.66, 4.72, 8.92], [10.62, 0.71, 9.6], [12.34, 3.11, 10.48], [14.06, 5.14, 11.34], [13.96, 1.08, 11.78], [15.55, 3.13, 12.64], [12.46, 1.1, 13.94], [12.48, 4.93, 14.39], [10.9, 2.85, 15.44], [14.17, 0.58, 16.11], [14.19, 4.59, 16.82], [12.51, 2.38, 17.66], [10.84, 0.14, 18.41], [15.8, 4.12, 19.18], [14.13, 1.9, 19.92], [14.17, 5.88, 20.62], [12.49, 3.67, 21.43], [10.79, 1.42, 22.25], [15.84, 5.49, 22.9], [14.09, 3.07, 23.75], [3.12, 3.4, 2.06], [4.92, 5.7, 2.76], [4.83, 1.65, 3.52], [1.57, 3.88, 4.33], [3.22, 6.09, 5.05], [3.21, 2.08, 5.83], [4.89, 4.29, 6.6], [4.84, 0.3, 7.4], [1.54, 2.52, 8.08], [3.28, 4.69, 8.86], [3.14, 0.74, 9.61], [4.95, 2.99, 10.33], [1.19, 5.41, 12.79], [5.08, 1.04, 13.87], [5.09, 5.04, 14.62], [3.45, 2.79, 15.41], [1.73, 0.54, 16.04], [1.8, 4.55, 16.92], [5.07, 2.32, 17.63], [3.41, 0.12, 18.32], [3.4, 4.1, 19.12], [1.71, 1.9, 19.89], [1.78, 5.89, 20.69], [5.04, 3.62, 21.44], [3.31, 1.45, 22.17], [3.5, 5.43, 22.86], [1.69, 3.17, 23.67], [8.08, 3.4, 2.06], [9.87, 5.7, 2.77], [9.8, 1.66, 3.52], [6.53, 3.87, 4.36], [8.19, 6.07, 5.06], [8.17, 2.1, 5.86], [9.85, 4.29, 6.6], [9.8, 0.31, 7.37], [6.52, 2.52, 8.13], [8.26, 4.72, 8.96], [8.1, 0.72, 9.57], [9.89, 2.99, 10.39], [6.53, 1.25, 11.77], [6.62, 5.08, 11.29], [8.22, 3.23, 12.77], [10.02, 1.25, 13.96], [9.95, 4.93, 14.43], [8.43, 2.84, 15.32], [6.66, 0.57, 16.05], [6.78, 4.55, 16.8], [10.01, 2.36, 17.66], [8.35, 0.13, 18.35], [8.37, 4.11, 19.11], [6.68, 1.91, 19.87], [6.74, 5.88, 20.65], [10.01, 3.62, 21.46], [8.27, 1.46, 22.17], [8.46, 5.43, 22.85], [6.65, 3.17, 23.66], [13.04, 3.4, 2.06], [14.84, 5.71, 2.76], [14.75, 1.66, 3.5], [11.5, 3.86, 4.34], [13.15, 6.08, 5.05], [13.13, 2.1, 5.81], [14.82, 4.29, 6.57], [14.76, 0.33, 7.32], [11.48, 2.58, 8.17], [13.23, 4.72, 8.88], [13.05, 0.8, 9.59], [14.79, 2.91, 10.34], [11.5, 1.24, 11.74], [11.71, 5.24, 11.95], [13.18, 3.18, 12.79], [16.4, 1.1, 11.69], [13.38, 2.81, 15.43], [14.96, 1.2, 13.93], [11.69, 0.63, 16.16], [11.74, 4.59, 16.81], [14.97, 2.37, 17.65], [13.33, 0.15, 18.36], [13.33, 4.12, 19.16], [11.64, 1.92, 19.92], [11.71, 5.88, 20.67], [14.97, 3.63, 21.48], [13.23, 1.45, 22.18], [13.42, 5.44, 22.86], [11.61, 3.17, 23.67], [2.88, 4.08, 12.71]]}, "notes_on_the_results": {"doubts": ["For S in place of Ni, with one Ni vacancy, at the boundary: its route along [1-45] passes a form with an atom on another element's site, and such routes weren't sought systematically."]}, "run_times": ["search for forms and paths on the learned potential PET-MAD, 3 runs (127 to 203 atoms): 33 to 11,649 s each on 16 vCPUs (AMD EPYC, AMD EPYC 9755).", "r²SCAN relaxations of forms, paths and saddles in the DFT code, 59 runs (203 atoms): 171 to 3,193 s each on 16 vCPUs (AMD EPYC, Intel Xeon).", "search for forms and paths on the learned potential PET-MAD, 22 runs (127 to 203 atoms): 2 to 1,246 s each on 8 vCPUs (AMD EPYC, AMD EPYC 9755, Intel Xeon).", "r²SCAN relaxations of forms, paths and saddles in the DFT code, 21 runs (127 to 203 atoms): 9 to 37 s each on one H100.", "force constants on the learned potential PET-MAD, from which DFT's optimiser starts, 18 runs (127 to 203 atoms): 48 to 129 s each on 8 vCPUs (AMD EPYC 9755).", "r²SCAN single point, with a search for lower electronic states, in the DFT code, 3 runs (203 atoms): 761 to 3,020 s each on 16 vCPUs (AMD EPYC, Intel Xeon).", "r²SCAN single point, with a search for lower electronic states, in the DFT code, 12 runs (127 to 203 atoms): 35 to 53 s each on one H100.", "PBEsol stresses of the perfect crystal, for its lattice, in the DFT code (2 atoms): 5 s on 16 vCPUs (AMD EPYC).", "PBEsol single point, with a search for lower electronic states, in the DFT code, 7 runs (127 to 203 atoms): 23 to 30 s each on one H100.", "RPBE stresses of the perfect crystal, for its lattice, in the DFT code (2 atoms): 7 s on 16 vCPUs (AMD EPYC).", "RPBE single point, with a search for lower electronic states, in the DFT code, 8 runs (127 to 203 atoms): 18 to 26 s each on one H100.", "r²SCAN single point, with a search for lower electronic states, in the DFT code, 2 runs (128 to 204 atoms): 32 to 51 s each on one H200.", "PBEsol single point, with a search for lower electronic states, in the DFT code, 2 runs (128 to 204 atoms): 22 to 24 s each on one H200.", "RPBE single point, with a search for lower electronic states, in the DFT code (204 atoms): 22 s on one H200.", "r²SCAN relaxations of forms, paths and saddles in the DFT code, 8 runs (127 atoms): 77 to 1,827 s each on 8 vCPUs (AMD EPYC, Intel Xeon)."]}